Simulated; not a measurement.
{"formula": "RaLa2ZnO5", "space_group": "I4/mcm", "property": "effective masses", "method": {"name": "r²SCAN without spin–orbit coupling or phonons, as the bare bands' conductivity masses, averaged over each edge's carriers at 300 K", "program": "The DFT code and BoltzTraP2 26.3.1", "known_error": "In our tests against HSE06 with spin–orbit coupling, r²SCAN's mean masses were 8% off for the electrons of 12 semiconductors and 13% off for the holes of nine, which were mostly too light."}, "notes": ["A carrier's mass is the harmonic mean over directions.", "The distance to the next band is the least at one k-point, among the states within 0.1 eV of the edge.", "Spin–orbit coupling on its heavy atoms can change the masses markedly.", "Coordinates of k are in the reciprocal axes of the conventional cell.", "The remaining notes are on the crystal's structure and ground state.", "Nearly all the compounds of Ra from which the hull is built are copies of like elements' compounds, so a missing competing phase is likelier than usual.", "The gap in r²SCAN is typically 20 to 30% too narrow, by our tests."], "structure": {"cell": {"a": 6.946, "c": 11.699}, "sites": [["Ra", "4a", 0, 0, 0.25], ["La", "8h", 0.1755, 0.6755, 0], ["Zn", "4b", 0, 0.5, 0.25], ["O", "4c", 0, 0, 0], ["O", "16l", 0.1428, 0.6428, 0.3677]], "relaxed_in": "r²SCAN", "starting_structure": "a guess, made by putting other elements into another crystal's structure, with its cell estimated from like compounds, by learned potentials and a fit to DFT's volumes"}, "values": {"electron_mass_mₑ": 0.97, "electron_masses_by_direction_mₑ": {"in the ab plane": 0.73, "along c": 3.0}, "electron_density_of_states_mass_mₑ": 1.2, "effective_density_of_conduction_states_at_300_K_per_cm3": 3.1e+19, "conduction_bottom_at": "zone-boundary point k = (0, 0, 1)", "distance_to_the_next_conduction_band_eV": 0.96, "hole_mass_mₑ": 1.5, "hole_masses_by_direction_mₑ": {"in the ab plane": 1.5, "along c": 1.4}, "hole_density_of_states_mass_mₑ": 2.4, "effective_density_of_valence_states_at_300_K_per_cm3": 9.3e+19, "valence_top_at": "Γ", "distance_to_the_next_valence_band_eV": 0.0}, "ground_state": {"method": "r²SCAN", "program": "dft", "energy_above_hull_meV_per_atom": 0, "magnetic_order": "none"}, "notes_on_the_results": {"notes": ["Two bands meet at the valence top, to within 5 meV."]}, "run_times": {"this_property": ["r²SCAN single point with band energies, 2 runs (18 atoms, 32 k-points): 22 s (bands at 27 k-points) and 35 s (bands at 7 k-points) on 4 vCPUs (Intel Xeon).", "r²SCAN single point with band energies, 4 runs (18 atoms, 32 k-points): from 31 s (bands at 153 k-points) to 48 s (bands at 320 k-points) on 16 vCPUs (Intel Xeon), summing to 2.6 min.", "BoltzTraP2, band interpolation and Boltzmann transport (18 atoms, 6 bands, 338 irreducible k-points): 9 s on 4 vCPUs (Intel Xeon).", "Together these used 46 vCPU-minutes."]}}